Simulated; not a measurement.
{"series": "Diffusion of P along the (11-22)[1-100] symmetric tilt boundary of metals", "what_changes": "the host", "about": "These values are gathered from the members' own records, and the series may have further members that aren't given here. A pair of members is compared in the methods that have both. The methods disagree on it if two put it in opposite orders, each by more than any stated margin, and it's otherwise too close to tell if one is within that margin. Signs are counted likewise. A percentage is null where the mean size is within the margin. Agreement between methods doesn't show that they're right.", "quantities": [{"quantity": "activation energy in the easiest direction, in eV", "methods_and_checks": [{"for": ["Co (hcp)"], "about": "Each activation energy counts from the lowest state in its own cell, so a boundary that binds the mover can have a higher one than the crystal and still carry more. H, B, C, N and O were made to travel only as interstitials. This sort missed its lab check, of activation energies in metals. Differences between guests in one metal were off by 0.41 eV, or 148% of their measured size. Differences between metals' self-diffusion were off by 0.50 eV, or 54% of their measured size. Most guests' measurements are of the triple product, which includes segregation, and were compared with the route's top over the guest in the perfect crystal. The median of three of our higher-energy boundaries stood for a polycrystal. Each was taken in its easiest direction, though a real polycrystal needs the harder ones too."}, {"for": ["Ru (hcp)"], "about": "r²SCAN forms and saddles in the DFT code, from a learned potential's search, with the other methods as single points on those structures, scaled to their own lattices. They're at 0 K, with one defect in a small periodic cell. Each activation energy counts from the lowest state in its own cell, so a boundary that binds the mover can have a higher one than the crystal and still carry more. H, B, C, N and O were made to travel only as interstitials. This sort missed its lab check, of activation energies in metals. Differences between guests in one metal were off by 0.41 eV, or 148% of their measured size. Differences between metals' self-diffusion were off by 0.50 eV, or 54% of their measured size. Most guests' measurements are of the triple product, which includes segregation, and were compared with the route's top over the guest in the perfect crystal. The median of three of our higher-energy boundaries stood for a polycrystal. Each was taken in its easiest direction, though a real polycrystal needs the harder ones too."}], "members": [{"member": "Co (hcp)"}, {"member": "Ru (hcp)", "r²SCAN": 2.75, "PBEsol": 3.05, "RPBE": 2.5}]}, {"quantity": "segregation energy of the lowest state, in eV (negative where it's bound)", "methods_and_checks": [{"for": ["Co (hcp)"], "about": "Each activation energy counts from the lowest state in its own cell, so a boundary that binds the mover can have a higher one than the crystal and still carry more. H, B, C, N and O were made to travel only as interstitials. This sort missed its lab check, of activation energies in metals. Differences between guests in one metal were off by 0.41 eV, or 148% of their measured size. Differences between metals' self-diffusion were off by 0.50 eV, or 54% of their measured size. Most guests' measurements are of the triple product, which includes segregation, and were compared with the route's top over the guest in the perfect crystal. The median of three of our higher-energy boundaries stood for a polycrystal. Each was taken in its easiest direction, though a real polycrystal needs the harder ones too."}, {"for": ["Ru (hcp)"], "about": "r²SCAN forms and saddles in the DFT code, from a learned potential's search, with the other methods as single points on those structures, scaled to their own lattices. They're at 0 K, with one defect in a small periodic cell. Each activation energy counts from the lowest state in its own cell, so a boundary that binds the mover can have a higher one than the crystal and still carry more. H, B, C, N and O were made to travel only as interstitials. This sort missed its lab check, of activation energies in metals. Differences between guests in one metal were off by 0.41 eV, or 148% of their measured size. Differences between metals' self-diffusion were off by 0.50 eV, or 54% of their measured size. Most guests' measurements are of the triple product, which includes segregation, and were compared with the route's top over the guest in the perfect crystal. The median of three of our higher-energy boundaries stood for a polycrystal. Each was taken in its easiest direction, though a real polycrystal needs the harder ones too."}], "members": [{"member": "Co (hcp)"}, {"member": "Ru (hcp)", "r²SCAN": -0.64, "PBEsol": -0.63, "RPBE": -0.61}]}, {"quantity": "activation energy in the easiest direction less the perfect crystal's, in eV", "methods_and_checks": [{"for": ["Co (hcp)"], "about": "Each activation energy counts from the lowest state in its own cell, so a boundary that binds the mover can have a higher one than the crystal and still carry more. H, B, C, N and O were made to travel only as interstitials. This sort missed its lab check, of activation energies in metals. Differences between guests in one metal were off by 0.41 eV, or 148% of their measured size. Differences between metals' self-diffusion were off by 0.50 eV, or 54% of their measured size. Most guests' measurements are of the triple product, which includes segregation, and were compared with the route's top over the guest in the perfect crystal. The median of three of our higher-energy boundaries stood for a polycrystal. Each was taken in its easiest direction, though a real polycrystal needs the harder ones too."}, {"for": ["Ru (hcp)"], "about": "r²SCAN forms and saddles in the DFT code, from a learned potential's search, with the other methods as single points on those structures, scaled to their own lattices. They're at 0 K, with one defect in a small periodic cell. Each activation energy counts from the lowest state in its own cell, so a boundary that binds the mover can have a higher one than the crystal and still carry more. H, B, C, N and O were made to travel only as interstitials. This sort missed its lab check, of activation energies in metals. Differences between guests in one metal were off by 0.41 eV, or 148% of their measured size. Differences between metals' self-diffusion were off by 0.50 eV, or 54% of their measured size. Most guests' measurements are of the triple product, which includes segregation, and were compared with the route's top over the guest in the perfect crystal. The median of three of our higher-energy boundaries stood for a polycrystal. Each was taken in its easiest direction, though a real polycrystal needs the harder ones too."}], "members": [{"member": "Co (hcp)"}, {"member": "Ru (hcp)", "r²SCAN": -0.87, "PBEsol": -0.91, "RPBE": -0.85}]}, {"quantity": "activation energy of that mover's dilute flux in the easiest direction less the perfect crystal's, in eV (with the segregation energy counted)", "methods_and_checks": [{"for": ["Co (hcp)"], "about": "Each activation energy counts from the lowest state in its own cell, so a boundary that binds the mover can have a higher one than the crystal and still carry more. H, B, C, N and O were made to travel only as interstitials. This sort missed its lab check, of activation energies in metals. Differences between guests in one metal were off by 0.41 eV, or 148% of their measured size. Differences between metals' self-diffusion were off by 0.50 eV, or 54% of their measured size. Most guests' measurements are of the triple product, which includes segregation, and were compared with the route's top over the guest in the perfect crystal. The median of three of our higher-energy boundaries stood for a polycrystal. Each was taken in its easiest direction, though a real polycrystal needs the harder ones too."}, {"for": ["Ru (hcp)"], "about": "r²SCAN forms and saddles in the DFT code, from a learned potential's search, with the other methods as single points on those structures, scaled to their own lattices. They're at 0 K, with one defect in a small periodic cell. Each activation energy counts from the lowest state in its own cell, so a boundary that binds the mover can have a higher one than the crystal and still carry more. H, B, C, N and O were made to travel only as interstitials. This sort missed its lab check, of activation energies in metals. Differences between guests in one metal were off by 0.41 eV, or 148% of their measured size. Differences between metals' self-diffusion were off by 0.50 eV, or 54% of their measured size. Most guests' measurements are of the triple product, which includes segregation, and were compared with the route's top over the guest in the perfect crystal. The median of three of our higher-energy boundaries stood for a polycrystal. Each was taken in its easiest direction, though a real polycrystal needs the harder ones too."}], "members": [{"member": "Co (hcp)"}, {"member": "Ru (hcp)", "r²SCAN": -1.5, "PBEsol": -1.53, "RPBE": -1.46}]}]}